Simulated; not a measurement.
{"series": "Adsorption of the chlorosilanes on hydroxylated anatase TiO₂(001), with 4.7 terminal OH per nm², beyond DFT", "what_changes": "the number of Cl", "about": "These values are gathered from the members' own records, and the series may have further members that aren't given here. A pair of members is compared in the methods that have both. The methods disagree on it if two put it in opposite orders, each by more than any stated margin, and it's otherwise too close to tell if one is within that margin. Signs are counted likewise. A percentage is null where the mean size is within the margin. Agreement between methods doesn't show that they're right.", "quantities": [{"quantity": "adsorption energy, in eV", "methods_and_checks": ["Plane-wave PAW DFT, with one adsorbate in a periodic slab's cell. A learned potential proposed the poses, r²SCAN+rVV10 relaxed the best, and the other functionals took its lowest structure, which they relaxed again on metals and left as it was elsewhere, so another form may be lower in them. Each value is for the lowest structure found in which the adsorbate stays whole, counted from the clean slab and the free adsorbate, and is negative for binding. A member that reacted in every start, or in effect in its lowest structure, is missing. Reactions weren't searched for and no barrier was calculated, so a member with no remark on a lower product may be only metastable too. Members can also differ in their cell, as each one's coverage shows, and unlike surfaces in their slab's thickness and in how fully they're ended. The methods beyond DFT are single points on r²SCAN+rVV10's structures. The RPA takes the whole slab and PBEsol's orbitals, and rSE adds renormalised single excitations. A CCSD(T)-corrected value is RPA+rSE's on the slab, or failing that r²SCAN+rVV10's, plus CCSD(T)'s difference from it on a capped cluster."], "members": [{"member": "SiH4", "note": "0.8 per nm²; no bond to the surface; in r²SCAN+rVV10 its class is unchecked against measurements; in RPA+rSE its class is unchecked against measurements", "RPA+rSE": -0.28, "RPA": -0.2, "r²SCAN+rVV10": -0.26, "rev-vdW-DF2": -0.22, "RPBE-D3": -0.32, "HSE06-D3": -0.35, "ωB97M-V": -0.29}, {"member": "SiH2Cl2", "note": "0.8 per nm²; Cl bonded to the surface's Ti at 2.43 Å, hydrogen-bonded, with 1 Si–Cl bond much stretched; in r²SCAN+rVV10 its class is unchecked against measurements; its own record has a doubt; in RPA+rSE its class is unchecked against measurements; a value beyond DFT has a doubt", "RPA+rSE": -1.17, "RPA": -0.62, "r²SCAN+rVV10": -0.82, "rev-vdW-DF2": -0.52, "RPBE-D3": -0.35, "HSE06-D3": -0.89, "ωB97M-V": -0.82}, {"member": "SiCl4", "note": "0.8 per nm²; Cl bonded to the surface's Ti at 2.48 Å, hydrogen-bonded; in r²SCAN+rVV10 its class is unchecked against measurements; in RPA+rSE its class is unchecked against measurements; a value beyond DFT has a doubt", "RPA+rSE": -1.18, "RPA": -0.54, "r²SCAN+rVV10": -0.75, "rev-vdW-DF2": -0.45, "RPBE-D3": -0.19, "HSE06-D3": -0.85, "ωB97M-V": -0.77}], "agreement": {"margin": 0.05, "all methods": {"on_each_member's_sign": {"agree": 3, "disagree": 0}, "on_each_pair's_order": {"agree": 0, "disagree": 1, "too_close_to_tell": 2}}, "RPA against RPA+rSE": {"on_each_member's_sign": {"agree": 3, "disagree": 0}, "on_each_pair's_order": {"agree": 2, "disagree": 0, "too_close_to_tell": 1}, "mean_difference": 0.423, "mean_absolute_difference_as_percent_of_the_mean_size": 48.3, "mean_absolute_difference_in_changes_between_members_as_percent_of_their_mean_size": 62.2}, "r²SCAN+rVV10 against RPA+rSE": {"on_each_member's_sign": {"agree": 3, "disagree": 0}, "on_each_pair's_order": {"agree": 2, "disagree": 0, "too_close_to_tell": 1}, "mean_difference": 0.267, "mean_absolute_difference_as_percent_of_the_mean_size": 30.4, "mean_absolute_difference_in_changes_between_members_as_percent_of_their_mean_size": 45.6}, "rev-vdW-DF2 against RPA+rSE": {"on_each_member's_sign": {"agree": 3, "disagree": 0}, "on_each_pair's_order": {"agree": 2, "disagree": 0, "too_close_to_tell": 1}, "mean_difference": 0.48, "mean_absolute_difference_as_percent_of_the_mean_size": 54.8, "mean_absolute_difference_in_changes_between_members_as_percent_of_their_mean_size": 74.4}, "RPBE-D3 against RPA+rSE": {"on_each_member's_sign": {"agree": 3, "disagree": 0}, "on_each_pair's_order": {"agree": 0, "disagree": 1, "too_close_to_tell": 2}, "mean_difference": 0.59, "mean_absolute_difference_as_percent_of_the_mean_size": 70.3, "mean_absolute_difference_in_changes_between_members_as_percent_of_their_mean_size": 114.4}, "HSE06-D3 against RPA+rSE": {"on_each_member's_sign": {"agree": 3, "disagree": 0}, "on_each_pair's_order": {"agree": 2, "disagree": 0, "too_close_to_tell": 1}, "mean_difference": 0.18, "mean_absolute_difference_as_percent_of_the_mean_size": 25.9, "mean_absolute_difference_in_changes_between_members_as_percent_of_their_mean_size": 44.4}, "ωB97M-V against RPA+rSE": {"on_each_member's_sign": {"agree": 3, "disagree": 0}, "on_each_pair's_order": {"agree": 2, "disagree": 0, "too_close_to_tell": 1}, "mean_difference": 0.25, "mean_absolute_difference_as_percent_of_the_mean_size": 29.3, "mean_absolute_difference_in_changes_between_members_as_percent_of_their_mean_size": 46.7}}}]}